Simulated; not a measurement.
{"formula": "LaNi5Al7", "space_group": "Imm2", "property": "orbital make-up of the electronic states", "method": {"name": "r²SCAN, with Löwdin's projections of the states", "program": "our DFT code", "known_error": "In our tests on 61 crystals, our DFT code and VASP agreed within 0.05 eV on a centre and 1 point on a share nine times in ten, but another choice of orbitals often changes a share by 10 to 60% of itself, and typically moves a centre by 0.1 eV, or by 0.3 for an early metal's d and 0.7 for a metal's p."}, "notes": ["Our DFT code projects the states on free atoms' orbitals, made orthogonal by Löwdin's method, and our own script averages over energy, so counts and shares are approximate.", "A shell's centre is the mean energy of the middle 80% of its filled states, over all its element's atoms, and its marks are the means around their 10% and 90% points. Its count includes its share of the bonds, so a formally empty shell has one too.", "Energies are from the Fermi level, and states are counted down to −12 eV, or −17 for La 5d and Al 3p. A shell may have gaps between its marks, so its centre is a mean and needn't be a level. Weight in a distant band can pull a mark far out, and the centre too.", "Densities of states are of both spins, and are converged to about 5%, except beside narrow peaks and in dips. Those at the Fermi level are averaged over about 0.1 eV, so beside a steep edge they take in its tail.", "The rest of the states lies in shells that aren't named, such as most elements' outer s, or in no orbital, as between the atoms. Most metals' empty p shells aren't projected on, so their neighbours' counts and shares take in part of that weight.", "The d shell of La is wide enough to take in part of the neighbours' states, so its weight in the filled states and at the Fermi level can be too high.", "The f shell of La is empty in the free atom, so its count is mixed in from other states, and its weight in the filled states and at the Fermi level depends much on the projection."], "values": {"filled_shells": {"La 5d": {"electrons_per_atom": 2.8, "centre_eV": -2.62, "lower_mark_eV": -6.1, "upper_mark_eV": -0.3}, "La 4f": {"electrons_per_atom": 0.2, "centre_eV": -1.91, "lower_mark_eV": -4.3, "upper_mark_eV": -0.3}, "Ni 3d": {"electrons_per_atom": 8.9, "centre_eV": -2.01, "lower_mark_eV": -3.5, "upper_mark_eV": -0.8}, "Al 3p": {"electrons_per_atom": 2.3, "centre_eV": -3.75, "lower_mark_eV": -8.1, "upper_mark_eV": -0.7}}, "states_at_the_fermi_level_per_eV_per_atom": 0.35, "mean_states_per_eV_per_atom_in_ranges_from_the_fermi_level": {"−1.5 to 0 eV": 1.0, "−0.3 to 0 eV": 0.63, "0 to 0.3 eV": 0.32, "0 to 1.5 eV": 0.31}, "shares_at_the_fermi_level_percent": {"Ni 3d": 45, "Al 3p": 34, "La 5d": 12, "La 4f": 1, "the rest": 9}, "states_at_the_fermi_level_per_eV_per_atom_of_its_element": {"La 5d": 0.53, "La 4f": 0.042, "Ni 3d": 0.41, "Al 3p": 0.22}}, "structure": {"cell": {"a": 4.973, "b": 8.732, "c": 8.556}, "sites": [["La", "2a", 0, 0, 0], ["Ni", "2b", 0, 0.5, 0.2746], ["Ni", "8e", 0.2485, 0.2584, 0.7571], ["Al", "2a", 0, 0, 0.3537], ["Al", "2a", 0, 0, 0.6612], ["Al", "2b", 0, 0.5, 0.737], ["Al", "4d", 0, 0.2847, 0.4983], ["Al", "4d", 0, 0.3483, 0.0253]], "relaxed_in": "r²SCAN", "starting_structure": "a guess, made by putting other elements into a known structure and scaling its cell"}, "ground_state": {"method": "r²SCAN", "program": "our DFT code", "energy_above_hull_meV_per_atom": 112, "magnetic_order": "none"}, "notes_on_the_results": {"notes": ["Within 1.5 eV of the Fermi level the density of states, per eV and atom and averaged over about 0.1 eV, is highest (1.82) at −1.20 eV. It stays above half of that from −2.83 to −0.93 eV, which reaches beyond those 1.5 eV. Within 1.5 eV of the Fermi level it is lowest (0.24) at +1.45 eV."]}, "run_times": {"this_property": ["Our DFT code, r²SCAN single point with density of states (13 atoms, 8×8×8 k-mesh, 15×15×15 k-mesh for the density of states): 94 s on 16 vCPUs (AMD EPYC)."]}}